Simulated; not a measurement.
{"material": "F-43m CuI(110) on Pbcn CaB₂O₄(001)", "family": "junctions of semiconductors and insulators", "design": {"substrate": "CaB2O4", "film": "CuI", "fit": 1}, "method": "One abrupt interface between two stoichiometric slabs in vacuum, at 0 K, with the film strained to the substrate. Indices are on the axes of each space group's standard setting. Each crystal was relaxed beforehand in r²SCAN+rVV10 in VASP. The learned potential PET-MAD ranked its faces and endings, and with D3 chose the arrangement, and but for magnetic metals and some other magnets set the film's thinning and inner displacements and each slab's far face, which DFT holds as they are. r²SCAN+rVV10 in our DFT code (PAW, 480 eV, dipole correction) relaxed up to 6 Å on each side of the interface, and the same atoms of each slab alone, for up to three pairs of endings. The values are those of the pair with the highest work of separation less the cost of its two cuts, which is the potential's less what the bare slabs gain in DFT. Band edges are those of the unstrained bulk crystals in HSE06, plus any spin–orbit shift from r²SCAN in VASP, lined up by the atoms' potentials in each slab's middle, and followed to the interface along any field there.", "check_against_measurements": {"summary": "The valence offsets were compared with published measurements on 103 pairs, whatever face was measured, and the conduction offsets on 40, many of them derived from measured gaps. They were 0.91 and 0.93 eV off (root mean square). Half of the valence offsets were within 0.38 eV, but 19 missed by over 1 eV, and the worst by 3.9 eV. Sorted afterwards, those with a face that is said to be made neutral by a partly filled plane, or with a warning of a field, did no better than predicting no change, and those with a gap of over 6 eV were about 1.2 eV off. The work and the dipole are unchecked. About a fifth of the library was added after this comparison: most of its magnets, ordered alloys and semimetals, every crystal of over 24 atoms, and those with Pr, Nd or a noble gas.", "properties": {"valence offset": {"bar": "missed, with a mean error in a change of 0.92 eV, against a bar of 0.35 and 1.76 for predicting no change", "least_change_taken_as_resolved": "0.95 eV"}, "conduction offset": {"bar": "missed, with a mean error in a change of 0.70 eV, against a bar of 0.35 and 1.42 for predicting no change", "least_change_taken_as_resolved": "0.95 eV"}}}, "known_limit": "Our DFT code often warns that a k-mesh, which is shifted off Γ, lacks the crystal's symmetry. For 107 bulk crystals with that warning, the HSE06 gaps were within 0.1 eV of VASP's. Its effect on the slabs is untested.", "warnings": ["Only those faces of CaB₂O₄ that have small cells were tried, so it may have one of lower energy.", "Nothing tests how far the two crystals would react in time, or whether this interface could be grown. Other faces, endings or oxygen contents can give very different values."], "caution": "Some of these results are doubtful; see the notes after them.", "substrate": {"formula": "CaB2O4", "space_group": "Pbcn", "lattice_lengths_A": [11.622, 4.276, 6.104], "face": "(001)", "cells_in_the_ending": 1, "outer_planes_before_relaxing": "B₂O₂, O₂ at 0.3 Å, Ca₂ at 1.0 Å, B₂O₂ at 1.6 Å", "on_the_relaxed_bare_face": "each element's outermost atom lies at a depth of 0.0 Å for B, 0.0 Å for O and 0.8 Å for Ca", "hse06_gap_eV": 7.22, "r2scan_rvv10_gap_without_spin_orbit_coupling_eV": 5.96, "spin_orbit_coupling_included": false, "bare_ionisation_energy_eV": 7.33, "bare_electron_affinity_eV": 0.11}, "film": {"formula": "CuI", "space_group": "F-43m", "lattice_lengths_A": [5.985, 5.985, 5.985], "face": "(110)", "cells_in_the_ending": 1, "outer_planes_before_relaxing": "CuI, CuI at 2.1 Å", "on_the_relaxed_bare_face": "each element's outermost atom lies at a depth of 0.0 Å for I and 1.2 Å for Cu", "note": "The lattice lengths are the unstrained crystal's, and the bare levels the strained film's.", "hse06_gap_eV": 2.56, "r2scan_rvv10_gap_without_spin_orbit_coupling_eV": 1.67, "spin_orbit_coupling_included": true, "bare_ionisation_energy_eV": 5.4, "bare_electron_affinity_eV": 2.85}, "fit": "2 cells of CuI(110) on 1 of CaB₂O₄(001), with [1-10] along [010], in 49.7 Å² and 120 atoms; the film is strained by +1.1% and −2.9% in the plane and +1.4% along its normal", "values": {"valence_offset_eV": 2.66, "conduction_offset_eV": -2.0, "work_of_separation_J_per_m2": 0.27, "shortest_distance_across_A": 2.03, "interface_dipole_eV": 0.74, "alignment": "straddling (type I), with the lower conduction edge in CuI and the higher valence edge in CuI"}, "standard_errors": {}, "definitions": {"valence_offset_eV": "The film's valence edge less the substrate's.", "conduction_offset_eV": "The film's conduction edge less the substrate's.", "work_of_separation_J_per_m2": "The energy to part the interface into two relaxed slabs, with the film still strained.", "shortest_distance_across_A": "The shortest distance between an atom of the substrate and one of the film.", "interface_dipole_eV": "How far joining raises the film's levels against the substrate's, from where a common vacuum level puts them."}, "search": ["the learned potential PET-MAD, with D3's dispersion, relaxed 32 placings, and has a work of separation of 0.30 J/m² for this one", "CaB₂O₄ ends, before relaxing and in one cell of its face, in B₂O₂, O₂ at 0.3 Å, Ca₂ at 1.0 Å, B₂O₂ at 1.6 Å", "CuI ends, before relaxing and in one cell of its face, in CuI, CuI at 2.1 Å"], "other_endings": [], "bonding": "shortest distance across 2.03 Å (Cu–O, the film's atom first); contacts within 1.17 times their covalent radii and 0.7 Å of both atoms' shortest: Cu–O 2.0 per nm² at 2.03 Å, I–Ca 2.0 per nm² at 3.32 Å", "structure": {"cell_A": [[4.276, 0.0, 0.0], [0.0, 11.622, 0.0], [0.0, 0.0, 50.4]], "symbols": "O O B B O O Ca Ca O O B B O O O O B B O O Ca Ca O O B B O O O O B B O O Ca Ca O O B B O O O O B B O O Ca Ca O O B B O O O O B B O O Ca Ca O O B B O O O O B B O O Ca Ca O O B B O O Cu I Cu I Cu I Cu I Cu I Cu I Cu I Cu I Cu I Cu I Cu I Cu I Cu I Cu I Cu I Cu I Cu I Cu I", "substrate_atoms": 84, "positions_from_the_learned_potential_A": [[3.28, 4.85, 6.9], [1.14, 0.95, 6.91], [3.69, 3.6, 6.88], [1.55, 2.21, 6.88], [2.94, 2.42, 6.91], [0.8, 3.38, 6.91], [3.38, 0.09, 7.65], [1.24, 5.72, 7.64], [0.58, 8.21, 7.84], [2.72, 9.22, 7.84], [1.35, 9.34, 8.15], [3.49, 8.09, 8.15], [0.89, 10.47, 8.65], [3.04, 6.96, 8.65], [3.3, 1.01, 9.72], [1.16, 4.8, 9.72], [2.86, 2.24, 9.94], [0.73, 3.57, 9.94], [3.62, 3.39, 10.08], [1.48, 2.42, 10.08], [0.99, 11.59, 10.67], [3.12, 5.84, 10.67], [1.47, 9.21, 11.37], [3.61, 8.22, 11.37], [0.71, 8.05, 11.47], [2.85, 9.38, 11.47], [1.15, 6.81, 11.63], [3.29, 10.62, 11.63], [3.13, 4.81, 12.77], [0.99, 1.0, 12.77], [3.56, 3.58, 12.97], [1.42, 2.24, 12.97], [2.81, 2.41, 13.1], [0.67, 3.4, 13.1], [3.3, 0.0, 13.73], [1.16, 5.81, 13.73], [0.67, 8.22, 14.35], [2.81, 9.21, 14.35], [1.42, 9.39, 14.48], [3.56, 8.05, 14.48], [0.99, 10.62, 14.68], [3.13, 6.81, 14.68], [3.29, 1.0, 15.82], [1.15, 4.81, 15.82], [2.85, 2.24, 16.02], [0.72, 3.58, 16.02], [3.61, 3.4, 16.16], [1.47, 2.41, 16.16], [0.98, 0.0, 16.78], [3.11, 5.81, 16.78], [1.47, 9.21, 17.4], [3.61, 8.22, 17.4], [0.72, 8.05, 17.53], [2.85, 9.39, 17.53], [1.15, 6.81, 17.74], [3.29, 10.62, 17.74], [3.14, 4.85, 18.91], [0.98, 1.03, 18.87], [3.56, 3.6, 19.07], [1.42, 2.26, 19.05], [2.8, 2.44, 19.13], [0.67, 3.42, 19.22], [3.27, 0.04, 19.79], [1.15, 5.8, 19.85], [0.63, 8.21, 20.44], [2.77, 9.18, 20.38], [1.39, 9.37, 20.52], [3.52, 8.04, 20.58], [0.96, 10.61, 20.69], [3.08, 6.82, 20.88], [3.3, 1.18, 21.81], [1.15, 4.84, 22.02], [2.85, 2.34, 22.25], [0.72, 3.63, 22.32], [3.61, 3.48, 22.51], [1.48, 2.48, 22.51], [0.96, 11.58, 22.72], [3.06, 5.87, 22.94], [1.4, 9.2, 23.51], [3.55, 8.21, 23.58], [0.65, 8.06, 23.74], [2.8, 9.39, 23.47], [1.11, 6.84, 24.02], [3.21, 10.62, 23.28], [1.29, 11.18, 42.33], [3.43, 10.47, 43.52], [3.46, 9.25, 41.29], [1.31, 7.64, 41.13], [1.31, 0.29, 39.08], [3.45, 10.46, 39.0], [3.45, 8.97, 36.88], [1.31, 7.52, 36.88], [1.31, 0.25, 34.74], [3.45, 10.42, 34.74], [3.45, 8.97, 32.59], [1.31, 7.52, 32.59], [1.34, 0.28, 30.32], [3.46, 10.44, 30.5], [3.26, 9.05, 28.27], [1.21, 7.51, 28.2], [1.72, 11.1, 27.76], [3.85, 10.67, 26.39], [1.29, 5.37, 42.33], [3.43, 4.66, 43.52], [3.46, 3.44, 41.29], [1.31, 1.83, 41.13], [1.31, 6.1, 39.08], [3.45, 4.65, 39.0], [3.45, 3.16, 36.88], [1.31, 1.71, 36.88], [1.31, 6.07, 34.74], [3.45, 4.61, 34.74], [3.45, 3.16, 32.59], [1.31, 1.71, 32.59], [1.32, 6.15, 30.38], [3.46, 4.71, 30.51], [3.47, 3.41, 28.28], [1.35, 1.97, 28.41], [1.2, 6.18, 25.89], [3.34, 4.68, 26.08]], "relaxed_positions_A": [[3.28, 4.85, 6.9], [1.14, 0.95, 6.91], [3.69, 3.6, 6.88], [1.55, 2.21, 6.88], [2.94, 2.42, 6.91], [0.8, 3.38, 6.91], [3.38, 0.09, 7.65], [1.24, 5.72, 7.64], [0.58, 8.21, 7.84], [2.72, 9.22, 7.84], [1.35, 9.34, 8.15], [3.49, 8.09, 8.15], [0.89, 10.47, 8.65], [3.04, 6.96, 8.65], [3.3, 1.01, 9.72], [1.16, 4.8, 9.72], [2.86, 2.24, 9.94], [0.73, 3.57, 9.94], [3.62, 3.39, 10.08], [1.48, 2.42, 10.08], [0.99, 11.59, 10.67], [3.12, 5.84, 10.67], [1.47, 9.21, 11.37], [3.61, 8.22, 11.37], [0.71, 8.05, 11.47], [2.85, 9.38, 11.47], [1.15, 6.81, 11.63], [3.29, 10.62, 11.63], [3.13, 4.81, 12.77], [0.99, 1.0, 12.77], [3.56, 3.58, 12.97], [1.42, 2.24, 12.97], [2.81, 2.41, 13.1], [0.67, 3.4, 13.1], [3.3, 0.0, 13.73], [1.16, 5.81, 13.73], [0.67, 8.22, 14.35], [2.81, 9.21, 14.35], [1.42, 9.39, 14.48], [3.56, 8.05, 14.48], [0.99, 10.62, 14.68], [3.13, 6.81, 14.68], [3.29, 1.0, 15.82], [1.15, 4.81, 15.82], [2.85, 2.24, 16.02], [0.72, 3.58, 16.02], [3.61, 3.4, 16.16], [1.47, 2.41, 16.16], [0.98, 0.0, 16.78], [3.11, 5.81, 16.78], [1.47, 9.21, 17.4], [3.61, 8.22, 17.4], [0.72, 8.05, 17.53], [2.85, 9.39, 17.53], [1.15, 6.81, 17.74], [3.29, 10.62, 17.74], [3.12, 4.84, 18.9], [0.97, 1.03, 18.86], [3.55, 3.6, 19.06], [1.41, 2.26, 19.05], [2.79, 2.44, 19.12], [0.66, 3.42, 19.22], [3.27, 0.03, 19.8], [1.16, 5.8, 19.86], [0.63, 8.21, 20.43], [2.77, 9.18, 20.35], [1.39, 9.37, 20.51], [3.52, 8.04, 20.58], [0.97, 10.61, 20.7], [3.09, 6.83, 20.88], [3.34, 1.19, 21.79], [1.19, 4.83, 21.99], [2.88, 2.34, 22.23], [0.74, 3.62, 22.31], [3.63, 3.48, 22.49], [1.5, 2.47, 22.5], [0.94, 11.57, 22.74], [3.06, 5.88, 22.97], [1.38, 9.2, 23.52], [3.53, 8.21, 23.59], [0.63, 8.06, 23.74], [2.77, 9.39, 23.46], [1.08, 6.82, 23.98], [3.18, 10.61, 23.22], [1.3, 11.19, 42.31], [3.44, 10.48, 43.5], [3.46, 9.26, 41.27], [1.32, 7.65, 41.11], [1.32, 0.31, 39.06], [3.46, 10.48, 38.98], [3.45, 8.99, 36.86], [1.32, 7.53, 36.86], [1.32, 0.27, 34.72], [3.45, 10.44, 34.72], [3.45, 8.99, 32.57], [1.32, 7.53, 32.57], [1.35, 0.29, 30.3], [3.47, 10.45, 30.48], [3.26, 9.03, 28.3], [1.2, 7.5, 28.14], [1.7, 11.08, 27.74], [3.82, 10.66, 26.37], [1.3, 5.38, 42.31], [3.44, 4.67, 43.5], [3.46, 3.45, 41.27], [1.32, 1.84, 41.11], [1.32, 6.12, 39.06], [3.46, 4.66, 38.98], [3.45, 3.17, 36.86], [1.32, 1.72, 36.86], [1.32, 6.08, 34.72], [3.45, 4.63, 34.72], [3.45, 3.17, 32.57], [1.32, 1.72, 32.57], [1.33, 6.17, 30.35], [3.46, 4.73, 30.49], [3.47, 3.39, 28.3], [1.35, 1.96, 28.37], [1.2, 6.13, 25.88], [3.33, 4.61, 26.03]], "largest_force_eV_per_A": 0.045}, "notes_on_the_results": {"warnings": ["The joined cell has rearranged, moving an atom of Cu in CuI by 1.8 Å, and another search could end elsewhere.", "Alone, the slab of CuI has rearranged, moving an atom of Cu by 1.3 Å, much as in the joined cell. Its bare levels are that slab's, and the work is measured against it."]}, "run_times": ["structure search with the learned potential PET-MAD and D3 (120 atoms): 434 s on 16 vCPUs (AMD EPYC).", "r²SCAN+rVV10 potentials and edges of a bulk crystal in our DFT code, 2 runs (2 to 28 atoms): 9 to 13 s each on 16 vCPUs (AMD EPYC, Intel Xeon).", "HSE06 band edges of a bulk crystal in our DFT code (28 atoms): 10 s on 60 vCPUs (AMD EPYC).", "HSE06 band edges of a bulk crystal in our DFT code (2 atoms): 7 s on 16 vCPUs (AMD EPYC).", "r²SCAN+rVV10 relaxation of a slab in our DFT code, 3 runs (36 to 120 atoms): 27 to 660 s each on 16 vCPUs (AMD EPYC, Intel Xeon).", "r²SCAN+rVV10 single point of a slab in our DFT code, 3 runs (36 to 120 atoms): 36 to 192 s each on 16 vCPUs (AMD EPYC, Intel Xeon)."]}